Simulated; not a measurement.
{"formula": "Ca2OTe", "space_group": "P4/nmm", "property": "lattice thermal conductivity", "of": {"temperature_K": 300}, "method": {"name": "the phonons' Boltzmann equation with three-phonon, four-phonon and isotope scattering, and wave-like tunnelling between branches, on forces from r²SCAN", "program": "The DFT code, phono3py 4.13 and FourPhonon 1.3, with our own scripts for the force constants", "known_error": "In our test of r²SCAN near 300 K on 44 crystals that are bonded in three dimensions, it lay typically 13% above single crystals' measured values and 50% above polycrystals', and one in ten was off by a factor of 2."}, "notes": ["The crystal is taken as perfectly ordered, and any mixing of its elements on one kind of site, as in a solid solution, would usually lower the conductivity, and greatly if their masses differ widely.", "The conductivity is a mean over directions, for the perfect lattice as it is at 0 K, whether or not that survives to this temperature.", "The force constants were fitted to the forces in 90 randomly displaced supercells, with Born charges found by perturbation theory with r²SCAN.", "The strongest bonds set the cubic forces' share, which says little of a loosely held atom.", "The carriers' medians are weighted by the heat that each mode carries, and that of the free path needn't be the product of the other two. These medians follow whichever modes still carry the heat, so more scattering can raise them.", "Branches are counted from the lowest at each wavevector.", "The phonons' mesh has 1,183 wavevectors, and a listed mode's share of the heat is that of all its equivalent wavevectors together. The modes nearest Γ also stand for the longer waves that the mesh misses, so their shares, and those of the lowest frequencies, depend on the mesh.", "Tunnelling between branches is in the conductivity, and is left out of the shares of the heat and of the medians.", "An element's sites are numbered in the order in which the structure lists them.", "Wavevectors q are in the reciprocal axes of the conventional cell.", "The values leave out spin–orbit coupling.", "The remaining notes are on the crystal's structure and ground state.", "The gap in r²SCAN is typically 20 to 30% too narrow, by our tests.", "With spin–orbit coupling a gap in r²SCAN is usually too narrow, so it needn't be nearer the real one than the gap without."], "values": {"conductivity_W_per_m_K": 5.1, "conductivity_by_axis_W_per_m_K": {"a": 5.6, "b": 5.6, "c": 4.2}, "isotopically_pure_conductivity_W_per_m_K": 5.2, "conductivity_in_100_nm_grains_W_per_m_K": 3.9, "conductivity_by_axis_within_one_100_nm_grain_W_per_m_K": {"a": 4.5, "b": 4.5, "c": 2.7}, "frequency_below_which_heat_is_carried_in_100_nm_grains_cm-1": {"50%": 74, "90%": 271}, "percent_of_heat_by_the_lowest_three_branches_in_100_nm_grains": 50, "lattice_thermal_diffusivity_mm2_per_s": 3.1, "isochoric_heat_capacity_MJ_per_m3_K": 1.64, "heat_carriers": {"median_free_path_nm": 15, "median_speed_km_per_s": 2.4, "median_lifetime_ps": 6.1, "percent_of_heat_capacity_that_carries_half_the_heat": 4.4}, "frequency_below_which_heat_is_carried_cm-1": {"50%": 62, "90%": 243}, "percent_of_heat_by_frequency_cm-1": {"0 to 50": 38, "50 to 100": 34, "100 to 150": 6, "150 to 200": 6, "200 to 250": 7, "250 to 300": 4, "300 to 350": 2, "over 350": 3}, "percent_of_heat_by_branch": {"1": 21, "2": 24, "3": 15, "4": 5, "5": 5, "6": 2, "7 to 24": 28}, "modes_that_carry_the_most_heat": [{"branch": 3, "at": "q = (1/13, 0, 1/7)", "equivalent_wavevectors": 8, "frequency_cm-1": 33, "speed_km_per_s": 4.1, "lifetime_ps": 30, "percent_of_heat": 2.5}, {"branch": 2, "at": "q = (0, 0, 1/7)", "equivalent_wavevectors": 2, "frequency_cm-1": 12, "speed_km_per_s": 2.3, "lifetime_ps": 340, "percent_of_heat": 2.3}, {"branch": 1, "at": "q = (0, 0, 1/7)", "equivalent_wavevectors": 2, "frequency_cm-1": 12, "speed_km_per_s": 2.3, "lifetime_ps": 340, "percent_of_heat": 2.3}, {"branch": 3, "at": "q = (1/13, 1/13, 1/7)", "equivalent_wavevectors": 8, "frequency_cm-1": 48, "speed_km_per_s": 4.8, "lifetime_ps": 16, "percent_of_heat": 1.6}, {"branch": 2, "at": "q = (1/13, 0, 1/7)", "equivalent_wavevectors": 8, "frequency_cm-1": 25, "speed_km_per_s": 3.5, "lifetime_ps": 26, "percent_of_heat": 1.5}, {"branch": 3, "at": "q = (1/13, 0, 0)", "equivalent_wavevectors": 4, "frequency_cm-1": 26, "speed_km_per_s": 4.3, "lifetime_ps": 26, "percent_of_heat": 1.5}, {"branch": 2, "at": "q = (2/13, 1/13, 1/7)", "equivalent_wavevectors": 16, "frequency_cm-1": 37, "speed_km_per_s": 3.1, "lifetime_ps": 19, "percent_of_heat": 1.4}, {"branch": 2, "at": "q = (1/13, 1/13, 0)", "equivalent_wavevectors": 4, "frequency_cm-1": 18, "speed_km_per_s": 2.3, "lifetime_ps": 100, "percent_of_heat": 1.4}], "heat_capacity_weighted_anharmonic_linewidth_percent_of_frequency": 2.2, "cubic_forces_at_classical_thermal_displacements_percent_of_harmonic": 17, "four_phonon_percent_of_heat_carrying_phonons_scattering": 13, "tunnelling_percent_of_conductivity": 4}, "structure": {"origin_choice": 2, "cell": {"a": 4.505, "c": 9.035}, "sites": [["Ca", "2a", 0.75, 0.25, 0], ["Ca", "2c", 0.25, 0.25, 0.3246], ["O", "2c", 0.25, 0.25, 0.0776], ["Te", "2c", 0.25, 0.25, 0.6859]], "relaxed_in": "r²SCAN", "starting_structure": "a guess, made by putting other elements into another crystal's structure, and relaxing or resizing it with learned potentials"}, "ground_state": {"method": "r²SCAN", "program": "dft", "energy_above_hull_meV_per_atom": 26, "magnetic_order": "none"}, "notes_on_the_results": {"notes": ["The conductivity would be 18% higher without four-phonon scattering, and 2% lower in the relaxation-time approximation.", "Our own correction for the longest sound waves, which phono3py's mesh samples poorly, gives 7% of the conductivity.", "The grains' walls are taken to scatter every phonon. The conductivity in grains includes 0.21 W/(m K) of tunnelling, which was calculated again with the walls' scattering added to the modes' widths. The values by axis within one grain include tunnelling.", "Tunnelling isn't calculated again for the mean values without four-phonon scattering and with one isotope of each element, but is held at 0.20 W/(m K).", "By the fitted force constants, the lowest optical mode at Γ is 61 cm⁻¹, moving the atoms mostly perpendicular to c, with 83% of its kinetic energy on Te and 17% on Ca (16% on Ca2); and the lowest mode of the waves that double the cell, at Z, is 38 cm⁻¹, moving the atoms mostly perpendicular to c, with 52% of its kinetic energy on Te and 40% on Ca (24% on Ca1 and 16% on Ca2). Under 40 cm⁻¹ the fit can be off by tens of cm⁻¹, and can hide a weak instability. A mode can be low because its atoms are heavy, so these shares needn't show which atom is held most loosely.", "A separate calculation of its harmonic spectrum, by frozen waves, found no imaginary mode at its own wavevectors."]}, "run_times": {"this_property": ["Drawing of randomly displaced supercells: 1 s on 4 vCPUs (AMD EPYC).", "r²SCAN single point, 72 runs: from 10 s (24 atoms, 6 k-points) to 25 s (40 atoms, 6 k-points) on 4 vCPUs (AMD EPYC), summing to 22 min.", "r²SCAN single point, 22 runs (40 atoms): from 8 s to 12 s (both of those: 2×2×2 k-mesh) on 16 vCPUs (AMD EPYC), summing to 3.7 min.", "r²SCAN DFPT permittivity and Born charges with their ground state (8 atoms, 72 k-points, 200-point k-mesh for the density and further k-points of its own for the field's response): 59 s on 4 vCPUs (AMD EPYC).", "phono3py and FourPhonon, phonon Boltzmann transport with three-phonon scattering and randomly sampled four-phonon processes, after a fit of force constants to given forces (8 atoms, 1,183 three-phonon q-points): 2.0 min on 16 vCPUs (AMD EPYC).", "Together these used 3.0 vCPU-hours."]}}